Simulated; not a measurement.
{"series": "Adsorption of light diatomic gases on fluorinated monoclinic HfO₂(001), with 7.6 bridging F per nm²", "what_changes": "the molecule", "about": "These values are gathered from the members' own records, and the series may have further members that aren't given here. A pair of members is compared in the methods that have both. The methods disagree on it if two put it in opposite orders, each by more than any stated margin, and it's otherwise too close to tell if one is within that margin. Signs are counted likewise. A percentage is null where the mean size is within the margin. Agreement between methods doesn't show that they're right.", "quantities": [{"quantity": "adsorption energy, in eV", "methods_and_checks": ["Plane-wave PAW DFT, with one adsorbate in a periodic slab's cell. A learned potential proposed the poses, r²SCAN+rVV10 relaxed the best, and the other functionals took its lowest structure, which they relaxed again on metals and left as it was elsewhere, so another form may be lower in them. Each value is for the lowest structure found in which the adsorbate stays whole, counted from the clean slab and the free adsorbate, and is negative for binding. A member that reacted in every start, or in effect in its lowest structure, is missing. Reactions weren't searched for and no barrier was calculated, so a member with no remark on a lower product may be only metastable too. Members can also differ in their cell, as each one's coverage shows, and unlike surfaces in their slab's thickness and in how fully they're ended."], "members": [{"member": "H2", "note": "0.9 per nm²; H partly bonded to the surface's Hf at 2.46 Å; counted from a metastable form of the clean slab; its class is unchecked against measurements", "r²SCAN+rVV10": -0.22, "rev-vdW-DF2": -0.16, "RPBE-D3": -0.14, "HSE06-D3": -0.21, "ωB97M-V": -0.22}, {"member": "N2", "note": "0.9 per nm²; N bonded to the surface's Hf at 2.54 Å; counted from a metastable form of the clean slab; its class is unchecked against measurements", "r²SCAN+rVV10": -0.41, "rev-vdW-DF2": -0.32, "RPBE-D3": -0.23, "HSE06-D3": -0.36, "ωB97M-V": -0.39}, {"member": "CO", "note": "0.9 per nm²; C bonded to the surface's Hf at 2.51 Å; counted from a metastable form of the clean slab; its class is unchecked against measurements", "r²SCAN+rVV10": -0.63, "rev-vdW-DF2": -0.54, "RPBE-D3": -0.42, "HSE06-D3": -0.58, "ωB97M-V": -0.57}, {"member": "NO", "note": "0.9 per nm²; N bonded to the surface's Hf at 2.47 Å; counted from a metastable form of the clean slab; its class is unchecked against measurements", "r²SCAN+rVV10": -0.62, "rev-vdW-DF2": -0.52, "RPBE-D3": -0.37, "HSE06-D3": -0.47, "ωB97M-V": -0.51}, {"member": "O2", "note": "0.9 per nm²; O bonded to the surface's Hf at 2.65 Å; counted from a metastable form of the clean slab; its class is unchecked against measurements", "r²SCAN+rVV10": -0.29, "rev-vdW-DF2": -0.19, "RPBE-D3": -0.07, "HSE06-D3": -0.17, "ωB97M-V": -0.26}], "agreement": {"margin": 0.05, "all methods": {"on_each_member's_sign": {"agree": 5, "disagree": 0}, "on_each_pair's_order": {"agree": 8, "disagree": 1, "too_close_to_tell": 1}}, "rev-vdW-DF2 against r²SCAN+rVV10": {"on_each_member's_sign": {"agree": 5, "disagree": 0}, "on_each_pair's_order": {"agree": 8, "disagree": 0, "too_close_to_tell": 2}, "mean_difference": 0.088, "mean_absolute_difference_as_percent_of_the_mean_size": 20.3, "mean_absolute_difference_in_changes_between_members_as_percent_of_their_mean_size": 7.8}, "RPBE-D3 against r²SCAN+rVV10": {"on_each_member's_sign": {"agree": 5, "disagree": 0}, "on_each_pair's_order": {"agree": 8, "disagree": 1, "too_close_to_tell": 1}, "mean_difference": 0.188, "mean_absolute_difference_as_percent_of_the_mean_size": 43.3, "mean_absolute_difference_in_changes_between_members_as_percent_of_their_mean_size": 33.0}, "HSE06-D3 against r²SCAN+rVV10": {"on_each_member's_sign": {"agree": 5, "disagree": 0}, "on_each_pair's_order": {"agree": 8, "disagree": 0, "too_close_to_tell": 2}, "mean_difference": 0.076, "mean_absolute_difference_as_percent_of_the_mean_size": 17.5, "mean_absolute_difference_in_changes_between_members_as_percent_of_their_mean_size": 30.4}, "ωB97M-V against r²SCAN+rVV10": {"on_each_member's_sign": {"agree": 5, "disagree": 0}, "on_each_pair's_order": {"agree": 8, "disagree": 0, "too_close_to_tell": 2}, "mean_difference": 0.044, "mean_absolute_difference_as_percent_of_the_mean_size": 10.1, "mean_absolute_difference_in_changes_between_members_as_percent_of_their_mean_size": 22.6}}}]}